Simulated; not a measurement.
{"series": "Adsorption of compounds of Ti on Si(100)-(2×1), with one H on each dimer atom", "what_changes": "the ligands", "about": "These values are gathered from the members' own records, and the series may have further members that aren't given here. A pair of members is compared in the methods that have both. The methods disagree on it if two put it in opposite orders, each by more than any stated margin, and it's otherwise too close to tell if one is within that margin. Signs are counted likewise. A percentage is null where the mean size is within the margin. Agreement between methods doesn't show that they're right.", "quantities": [{"quantity": "adsorption energy, in eV", "methods_and_checks": ["Plane-wave PAW DFT, with one adsorbate in a periodic slab's cell. A learned potential proposed the poses, r²SCAN+rVV10 relaxed the best, and the other functionals took its lowest structure, which they relaxed again on metals and left as it was elsewhere, so another form may be lower in them. Each value is for the lowest structure found in which the adsorbate stays whole, counted from the clean slab and the free adsorbate, and is negative for binding. A member that reacted in every start, or in effect in its lowest structure, is missing. Reactions weren't searched for and no barrier was calculated, so a member with no remark on a lower product may be only metastable too. Members can also differ in their cell, as each one's coverage shows, and unlike surfaces in their slab's thickness and in how fully they're ended."], "members": [{"member": "TiBr4", "note": "0.8 per nm²; no bond to the surface; its class is unchecked against measurements", "r²SCAN+rVV10": -0.39, "rev-vdW-DF2": -0.38, "RPBE-D3": -0.46, "HSE06-D3": -0.65, "ωB97M-V": -0.5}, {"member": "TiI4", "note": "0.8 per nm²; no bond to the surface; its class is unchecked against measurements", "r²SCAN+rVV10": -0.45, "rev-vdW-DF2": -0.46, "RPBE-D3": -0.53, "HSE06-D3": -0.81, "ωB97M-V": -0.6}, {"member": "Ti(OMe)4", "note": "0.8 per nm²; no bond to the surface; counted from the monomer, though its vapour can be largely dimers; its class is unchecked against measurements", "r²SCAN+rVV10": -0.53, "rev-vdW-DF2": -0.48, "RPBE-D3": -0.53, "HSE06-D3": -0.64, "ωB97M-V": -0.63}, {"member": "Ti(NMe2)4", "note": "0.8 per nm²; no bond to the surface; its class is unchecked against measurements", "r²SCAN+rVV10": -0.63, "rev-vdW-DF2": -0.6, "RPBE-D3": -0.61, "HSE06-D3": -0.76, "ωB97M-V": -0.76}], "agreement": {"margin": 0.05, "all methods": {"on_each_member's_sign": {"agree": 4, "disagree": 0}, "on_each_pair's_order": {"agree": 3, "disagree": 1, "too_close_to_tell": 2}}, "rev-vdW-DF2 against r²SCAN+rVV10": {"on_each_member's_sign": {"agree": 4, "disagree": 0}, "on_each_pair's_order": {"agree": 5, "disagree": 0, "too_close_to_tell": 1}, "mean_difference": 0.02, "mean_absolute_difference_as_percent_of_the_mean_size": 5.0, "mean_absolute_difference_in_changes_between_members_as_percent_of_their_mean_size": 25.0}, "RPBE-D3 against r²SCAN+rVV10": {"on_each_member's_sign": {"agree": 4, "disagree": 0}, "on_each_pair's_order": {"agree": 5, "disagree": 0, "too_close_to_tell": 1}, "mean_difference": -0.0325, "mean_absolute_difference_as_percent_of_the_mean_size": 8.5, "mean_absolute_difference_in_changes_between_members_as_percent_of_their_mean_size": 46.3}, "HSE06-D3 against r²SCAN+rVV10": {"on_each_member's_sign": {"agree": 4, "disagree": 0}, "on_each_pair's_order": {"agree": 3, "disagree": 1, "too_close_to_tell": 2}, "mean_difference": -0.215, "mean_absolute_difference_as_percent_of_the_mean_size": 43.0, "mean_absolute_difference_in_changes_between_members_as_percent_of_their_mean_size": 110.0}, "ωB97M-V against r²SCAN+rVV10": {"on_each_member's_sign": {"agree": 4, "disagree": 0}, "on_each_pair's_order": {"agree": 5, "disagree": 0, "too_close_to_tell": 1}, "mean_difference": -0.122, "mean_absolute_difference_as_percent_of_the_mean_size": 24.5, "mean_absolute_difference_in_changes_between_members_as_percent_of_their_mean_size": 21.2}}}]}